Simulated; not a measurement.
{"solid": "Rh7B3", "about": "A crystal that was tested as a rival to conductors in their atomic layer deposition. It may be unstable, or no solid at these temperatures. It was relaxed from a database's structure, with no shaking. No other forms were searched, so this needn't be the lowest or the usual one.", "method": "Plane-wave PAW DFT, with no Hubbard U or spin–orbit coupling. rev-vdW-DF2 made the structures, and the other functionals are single points on those. Each energy had a search for lower electronic states, and is extrapolated to no smearing. optB88-vdW is close kin to rev-vdW-DF2, so their agreement shows little, and RPBE has no dispersion, which leaves layered and molecular crystals strained or unbound. Every functional's thermal terms come from rev-vdW-DF2's harmonic phonons (by phonopy), at a fixed volume, with no electronic, magnetic or configurational entropy. Melting, sublimation and other changes of phase are ignored.", "lab_check": "This sort of solid hasn't been checked against measurements here.", "formation_in_eV_an_atom": {"from": "solid Rh and α-boron", "static_energy": {"rev-vdW-DF2": -0.235, "r²SCAN+rVV10": -0.263, "optB88-vdW": -0.212, "RPBE": -0.255}, "agreement_on_that": "The methods agree on the sign, and range over 0.05 eV an atom, or 21% of their mean.", "enthalpy_at_298_K": {"rev-vdW-DF2": -0.246, "r²SCAN+rVV10": -0.274, "optB88-vdW": -0.223, "RPBE": -0.266}, "free_energy_at_200_°C": {"rev-vdW-DF2": -0.266, "r²SCAN+rVV10": -0.294, "optB88-vdW": -0.244, "RPBE": -0.286}, "free_energy_at_300_°C": {"rev-vdW-DF2": -0.271, "r²SCAN+rVV10": -0.299, "optB88-vdW": -0.249, "RPBE": -0.292}, "free_energy_at_400_°C": {"rev-vdW-DF2": -0.276, "r²SCAN+rVV10": -0.305, "optB88-vdW": -0.254, "RPBE": -0.297}}, "in_rev-vdW-DF2": {"space_group": "P6_3mc (186)", "volume_in_Å³_an_atom": 11.67, "shortest_distances_in_Å": {"B–B": 3.234, "B–Rh": 2.089, "Rh–Rh": 2.668}, "structure": {"cell": {"a_Å": 7.473, "b_Å": 7.473, "c_Å": 4.827, "alpha": 90.0, "beta": 90.0, "gamma": 120.0}, "fractional_positions": "B 0.3782 0.1891 0.8335; B 0.8109 0.1891 0.8335; B 0.8109 0.6218 0.8335; B 0.6218 0.8109 0.3335; B 0.1891 0.8109 0.3335; B 0.1891 0.3782 0.3335; Rh 0.3333 0.6667 0.5780; Rh 0.6667 0.3333 0.0780; Rh 0.7541 0.8771 0.7282; Rh 0.1229 0.8771 0.7282; Rh 0.1229 0.2459 0.7282; Rh 0.2459 0.1229 0.2282; Rh 0.8771 0.1229 0.2282; Rh 0.8771 0.7541 0.2282; Rh 0.9122 0.4561 0.5829; Rh 0.5439 0.4561 0.5829; Rh 0.5439 0.0878 0.5829; Rh 0.0878 0.5439 0.0829; Rh 0.4561 0.5439 0.0829; Rh 0.4561 0.9122 0.0829"}, "phonons": {"atoms_in_the_supercell": 60, "highest_in_cm⁻¹_with_no_LO–TO_splitting": 571, "zero_point_energy_in_eV_an_atom": 0.045, "entropy_at_298_K_in_J/K_a_mole_of_formula_units": 276.5}}, "run_times": ["rev-vdW-DF2 relaxation of a crystal (20 atoms): 15 s on 16 vCPUs (AMD EPYC).", "rev-vdW-DF2 single point, with a search for lower electronic states (20 atoms): 38 s on 16 vCPUs (AMD EPYC).", "r²SCAN+rVV10 single point, with a search for lower electronic states (20 atoms): 95 s on 16 vCPUs (AMD EPYC).", "optB88-vdW single point, with a search for lower electronic states (20 atoms): 30 s on 16 vCPUs (AMD EPYC).", "RPBE single point, with a search for lower electronic states (20 atoms): 28 s on 16 vCPUs (AMD EPYC).", "rev-vdW-DF2 forces for phonopy's finite displacements, in the DFT code (60 atoms): 355 s on 16 vCPUs (AMD EPYC)."]}